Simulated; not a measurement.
{"series": "Thermal ALD on W(110) with Al(CH3)3", "what_changes": "the metal's precursor", "about": "These values are gathered from the members' own records, and the series may have further members that aren't given here. A pair of members is compared in the methods that have both. The methods disagree on it if two put it in opposite orders, each by more than any stated margin, and it's otherwise too close to tell if one is within that margin. Signs are counted likewise. A percentage is null where the mean size is within the margin. Agreement between methods doesn't show that they're right.", "quantities": [{"quantity": "the width of the film's window of self-limited growth up to 400 °C, in K (25 for each temperature in it)", "methods_and_checks": ["Our own mean-field simulations of thermal ALD on one face of the film, every 25 °C from 50 to 650 °C, with rate constants from plane-wave DFT: rev-vdW-DF2's structures and vibrations, and each functional's single points. Doses are 10 Pa of the precursor for 2 s and 100 Pa of each co-reactant for 10 s. optB88-vdW is close kin to rev-vdW-DF2, and RPBE has no dispersion, which can give a molecule a false barrier to landing. The model has only the film's own surface and buries free carbon only where a quantity says so, so it can miss the decomposition that ends a real window. It assumes that by-products never return, so that an uphill cycle can run, that a dose of Si or B limits itself, and that just one layer of a compound film can react in a cycle, and mixes freely. It also assumes that H and a co-reactant's own species don't crowd the precursor's, though in DFT's layers they do. Many windows rest on that, so a note gives rev-vdW-DF2's value with shared crowding where it differs. Each cycle has its own list of steps, whose choice can change a carbon-bearing precursor's growth hundreds of times, and decide whether there is any. A full layer can jam, since a step's products need their whole size in it, which can give a false lack of growth. Growth can be very sensitive to those sizes: making one residue 7% smaller cut one cycle's a hundredfold, and giving fragments that differ only in H their own sizes, in place of one, moved some onsets by over 200 K, in several functionals alike. Growth counts as the film's where it's near its composition, the precursor doesn't go on depositing with its residues, and no one foreign solid stays favoured, with over one atom a nm² of its foreign elements on the face, through all the doses (in unlimited growth, the precursor's) of the last cycle, or of most of the last ones where they swing. One usually is after some dose, so a real film may be impure. Growth doesn't count as self-limited where a longer dose of the precursor, or of a co-reactant with Al or Zn, was found to raise the deposit steeply, to several layers. All four functionals put every checked deposition from a halide, a carbonyl or RuO4 too far uphill, by about half of its enthalpy's mean size, so a lack of growth, or etching, may be false even where they agree. This model missed our pass mark against published processes (70% of each outcome right, and temperatures within 50 K, better than guessing their median and 75% in order). So did an earlier version, whose cases guided its changes. It ran at its own doses, on flat faces, and is fitted to no case, but wasn't built blind to any. Growth counted, self-limited or not, at any temperature that the paper tried, unless one foreign solid stayed favoured. The figures are rev-vdW-DF2's. Its new cases are too few for a pass. Of 6 processes that grew the metal, it grew it in 3, but all of those are just old cases with one more dose. In 6 that grew an oxide or a nitride, it grew no metal, but nothing else either. For 7 precursors, its temperatures of decomposition were a mean 219 K from the published ones (42% of the absolute temperature; +162 K with its sign), or 120 K (23%; +40 K) if their carbon can become graphite, against 85 K for guessing their median. Many of the published ones are only upper bounds, and one is disputed. On the old cases, which are no test of the changes, it grew the metal in 19 of the 24 that did (RPBE in 4, and rev-vdW-DF2 in 2 if every adsorbate crowds every other), and wrongly in 3 of the 11 that didn't. It was off by 78 K (16%; +58 K) in 18 lowest reported temperatures of growth, against 47 K for guessing, and by 267 K (50%; +255 K) in 8 of decomposition, or 126 K (24%; +37 K) with graphite, against 86 K. Temperatures outside 50 to 650 °C count as those ends, and without graphite 9 of the 15 precursors didn't decompose below 650 °C. Most of the processes that grew the metal burn the ligands of Ru, Rh or Ir, and none confirms the model's growth from a chloride, or of a silicide or an aluminide. The model also missed our pass mark on published processes for Co, Cu, Ni, Pt, W and four nitrides, with no silicide or aluminide among them. They were listed beforehand, but the model was then changed after runs on closely related cycles, and a few weren't calculated. In rev-vdW-DF2 it grew the metal in 13 of 15 that did (7 if every adsorbate crowds every other, and 4 in RPBE), though two of those were only a Cu precursor's own decomposition. The count stayed at 13 until more of nitrogen's steps were added, which made it 14, but that came after these results had been seen, so the gain is no test. It grew the metal in just 2 of 12 more that had been set aside as poorer tests. It grew a conducting nitride in 2 of 10 that did, and only from 450 °C. Of 28 that gave an oxide, another nitride or nothing, it wrongly grew the conductor in 11 (4 with that crowding), and nothing in 14. With O₂ or O₃ as the only co-reactant, all 12 processes of Co, Cu, Ni and W really gave oxides, but it gave the metal in 7. It was off by a mean 122 K (23% of the absolute temperature; +89 K with its sign) in 11 lowest reported temperatures of growth, most of all on the nitrides, against 79 K for guessing their median. In 11 temperatures of decomposition, many only bounds and none on Cu or Ni, it was off by 264 K (51%; +264 K), or 135 K (26%; +84 K) with graphite, against 66 K. Those figures count as 650 °C the 2 that didn't grow below that, and the 7 that didn't decompose (1 with graphite)."], "members": [{"member": "W((CH3)3CN)2(N(CH3)2)2", "note": "The precursor's carbon has no sink in the model's main runs, so any that stays shuts the face, and limits the growth by assumption. A lack of deposition by the precursor alone, or a window's upper end, is therefore no sign that it's stable. In the other limit, if its carbon can also become graphite with no barrier, which may be too easy, the precursor alone first goes on depositing at 450 °C in rev-vdW-DF2. Only bare C atoms and chains become graphite, so any other fragments can jam the face, and delay that by over 100 K.", "rev-vdW-DF2": 0.0, "r²SCAN+rVV10": 0.0, "optB88-vdW": 0.0, "RPBE": 0.0}, {"member": "WBr5", "note": "WBr4 (which is assumed to be as volatile as WCl4) leaves as fast as its vapour pressure in the model allows at 150 °C in rev-vdW-DF2; 200 °C in optB88-vdW. That rate is an upper bound, and the pressure can be several powers of ten off, so any etching, onset or end of growth there is unsure.", "rev-vdW-DF2": 0.0, "r²SCAN+rVV10": 0.0, "optB88-vdW": 0.0, "RPBE": 0.0}, {"member": "WCl5", "note": "WCl4 leaves as fast as its vapour pressure in the model allows at 125 °C in rev-vdW-DF2; 75 °C in r²SCAN+rVV10; 150 °C in optB88-vdW. That rate is an upper bound, and the pressure can be several powers of ten off, so any etching, onset or end of growth there is unsure.", "rev-vdW-DF2": 0.0, "r²SCAN+rVV10": 0.0, "optB88-vdW": 0.0, "RPBE": 0.0}, {"member": "WCl6", "note": "WCl5 leaves as fast as its vapour pressure in the model allows at 50 °C in optB88-vdW. That rate is an upper bound, and the pressure can be several powers of ten off, so any etching, onset or end of growth there is unsure.", "rev-vdW-DF2": 0.0, "r²SCAN+rVV10": 0.0, "optB88-vdW": 0.0, "RPBE": 0.0}, {"member": "WF6", "rev-vdW-DF2": 0.0, "r²SCAN+rVV10": 0.0, "optB88-vdW": 0.0, "RPBE": 0.0}, {"member": "WO2Cl2", "note": "In rev-vdW-DF2 WO2Cl2's dose is over 10,000 times its vapour pressure at 50 °C, so it would probably just condense there. The model doesn't let it, so any growth there may be false. Near or below the simulated amounts of O*, DFT's layers rebuild the face or react, so their saturation is unsure, and a real face may go on reacting.", "rev-vdW-DF2": 0.0, "r²SCAN+rVV10": 0.0, "optB88-vdW": 0.0, "RPBE": 0.0}, {"member": "WOCl4", "note": "WCl4 leaves as fast as its vapour pressure in the model allows at 75 °C in r²SCAN+rVV10. That rate is an upper bound, and the pressure can be several powers of ten off, so any etching, onset or end of growth there is unsure.", "rev-vdW-DF2": 0.0, "r²SCAN+rVV10": 0.0, "optB88-vdW": 0.0, "RPBE": 0.0}, {"member": "WOF4", "note": "AlF or WO2F2 leaves as fast as its vapour pressure in the model allows at 200 to 250 and 450 °C in r²SCAN+rVV10; 175 to 200 °C in optB88-vdW. That rate is an upper bound, and the pressure can be several powers of ten off, so any etching, onset or end of growth there is unsure. Near or below the simulated amounts of O*, DFT's layers rebuild the face or react, so their saturation is unsure, and a real face may go on reacting.", "rev-vdW-DF2": 0.0, "r²SCAN+rVV10": 0.0, "optB88-vdW": 0.0, "RPBE": 0.0}], "agreement": {"margin": 25.0, "all methods but RPBE": {"on_each_member's_sign": {"agree": 0, "disagree": 0, "too_close_to_tell": 8}, "on_each_pair's_order": {"agree": 0, "disagree": 0, "too_close_to_tell": 28}}, "all methods": {"on_each_member's_sign": {"agree": 0, "disagree": 0, "too_close_to_tell": 8}, "on_each_pair's_order": {"agree": 0, "disagree": 0, "too_close_to_tell": 28}}, "r²SCAN+rVV10 against rev-vdW-DF2": {"on_each_member's_sign": {"agree": 0, "disagree": 0, "too_close_to_tell": 8}, "on_each_pair's_order": {"agree": 0, "disagree": 0, "too_close_to_tell": 28}, "mean_difference": 0.0, "mean_absolute_difference_as_percent_of_the_mean_size": null, "mean_absolute_difference_in_changes_between_members_as_percent_of_their_mean_size": null}, "optB88-vdW against rev-vdW-DF2": {"on_each_member's_sign": {"agree": 0, "disagree": 0, "too_close_to_tell": 8}, "on_each_pair's_order": {"agree": 0, "disagree": 0, "too_close_to_tell": 28}, "mean_difference": 0.0, "mean_absolute_difference_as_percent_of_the_mean_size": null, "mean_absolute_difference_in_changes_between_members_as_percent_of_their_mean_size": null}, "RPBE against rev-vdW-DF2": {"on_each_member's_sign": {"agree": 0, "disagree": 0, "too_close_to_tell": 8}, "on_each_pair's_order": {"agree": 0, "disagree": 0, "too_close_to_tell": 28}, "mean_difference": 0.0, "mean_absolute_difference_as_percent_of_the_mean_size": null, "mean_absolute_difference_in_changes_between_members_as_percent_of_their_mean_size": null}}}]}